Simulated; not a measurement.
{"formula": "Ca3Lu4O9", "space_group": "R3", "property": "surface energy and band edges", "of": {"face": "(0 1 -1 2)", "terminations": ["Ca, with O at 0.26 Å beneath it as cut", "O, with Ca at 0.22 Å, O at 0.68 Å, Lu at 0.85 Å and O at 1.23 Å beneath it as cut"]}, "method": {"name": "r²SCAN on a slab", "program": "dft"}, "notes": ["The cut breaks 11.9 Ca–O (2.29 to 2.71 Å) and 6.0 Lu–O (2.15 to 2.17 Å) bonds per nm², for the two new faces together.", "The slab's two sides differ, so its energy and stress are their means, and any pair of numbers is in the order of the terminations.", "The slab is bare and stoichiometric. A learned potential (PET-OMat) chose its cut.", "The remaining notes are on the crystal's structure and ground state.", "The gap in r²SCAN is typically 20 to 30% too narrow, by our tests."], "caution": "Some of these results are doubtful; see the notes after them.", "values": {"mean_surface_energy_J_per_m2": null, "ionisation_energy_eV": null, "electron_affinity_eV": null}, "structure": {"cell": {"a": 5.705, "c": 24.493}, "sites": [["Ca", "3a", 0, 0, 0], ["Ca", "3a", 0, 0, 0.1749], ["Ca", "3a", 0, 0, 0.5614], ["Lu", "3a", 0, 0, 0.3054], ["Lu", "3a", 0, 0, 0.4308], ["Lu", "3a", 0, 0, 0.7431], ["Lu", "3a", 0, 0, 0.8702], ["O", "9b", 0.0246, 0.7167, 0.3701], ["O", "9b", 0.0585, 0.3444, 0.4793], ["O", "9b", 0.0575, 0.7159, 0.919]], "relaxed_in": "r²SCAN", "starting_structure": "a guess, made by putting other elements into another crystal's structure, and relaxing or resizing it with learned potentials", "slab": {"atoms": 80, "thickness_A": 22.9, "surface_cell": {"a": 5.71, "b": 8.8, "gamma": 90.0}}}, "ground_state": {"method": "r²SCAN", "program": "dft", "energy_above_hull_meV_per_atom": 96, "magnetic_order": "none"}, "notes_on_the_results": {"notes": ["As cut, the slab has an electric field inside, from a polar cut or from charge that passes between its sides, and it wasn't relaxed. Another termination of this face needn't have one. Such a field tilts a slab's levels, and makes its energy depend on its thickness. So its figures are unreliable, and none is given as a value."], "on_the_method": {"known_error": "None applies, since it gives no value."}}, "run_times": {"this_property": ["The learned potential PET-OMat, first guess at the structure, which DFT may not use (16 atoms): 6 s on 4 vCPUs (AMD EPYC).", "The learned potential PET-OMat, screening and relaxations of candidate slabs, 6 runs (at most 128 atoms): from 92 s (1 face) to 7.6 min (15 faces) on 16 vCPUs, summing to 22 min.", "r²SCAN single point, 26 runs: from 26 s (32 atoms, 36 k-points) to 15 min (80 atoms, 70 k-points, cell with vacuum) on 16 vCPUs, summing to 2.3 h.", "r²SCAN single point, 6 runs (16 atoms): from 31 s (48 k-points) to 62 s (72 k-points) on 4 vCPUs (Intel Xeon), summing to 4.3 min.", "r²SCAN single point (192 atoms, 20 k-points, cell with vacuum): 37 min on 32 vCPUs (Intel Xeon).", "r²SCAN single point with band energies, 2 runs (16 atoms, bands at 1 k-point): 12 s (32 k-points) and 16 s (25 k-points) on 4 vCPUs (Intel Xeon).", "HSE06 single point with band energies (16 atoms, 25 k-points, bands at 1 k-point): 28 s on 16 vCPUs (Intel Xeon).", "Together these used 62 vCPU-hours.", "These runs were for 10 cuts of its faces together."]}}